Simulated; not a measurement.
{"material": "P-4m2 CdZnTe₂(100) [zincblende (110)] on F-43m BP(110)", "family": "junctions of semiconductors and insulators", "design": {"substrate": "BP", "film": "CdZnTe2", "fit": 1}, "method": "One abrupt interface between two stoichiometric slabs in vacuum, at 0 K, with the film strained to the substrate. Indices are on the axes of each space group's standard setting. Each crystal was relaxed beforehand in r²SCAN+rVV10 in VASP. The learned potential PET-MAD ranked its faces and endings, and with D3 chose the arrangement, and but for magnetic metals and some other magnets set the film's thinning and inner displacements and each slab's far face, which DFT holds as they are. r²SCAN+rVV10 in our DFT code (PAW, 480 eV, dipole correction) relaxed up to 6 Å on each side of the interface, and the same atoms of each slab alone, for up to three pairs of endings. The values are those of the pair with the highest work of separation less the cost of its two cuts, which is the potential's less what the bare slabs gain in DFT. Band edges are those of the unstrained bulk crystals in HSE06, plus any spin–orbit shift from r²SCAN in VASP, lined up by the atoms' potentials in each slab's middle, and followed to the interface along any field there.", "check_against_measurements": {"summary": "The valence offsets were compared with published measurements on 103 pairs, whatever face was measured, and the conduction offsets on 40, many of them derived from measured gaps. They were 0.91 and 0.93 eV off (root mean square). Half of the valence offsets were within 0.38 eV, but 19 missed by over 1 eV, and the worst by 3.9 eV. Sorted afterwards, those with a face that is said to be made neutral by a partly filled plane, or with a warning of a field, did no better than predicting no change, and those with a gap of over 6 eV were about 1.2 eV off. The work and the dipole are unchecked. About a fifth of the library was added after this comparison: most of its magnets, ordered alloys and semimetals, every crystal of over 24 atoms, and those with Pr, Nd or a noble gas.", "properties": {"valence offset": {"bar": "missed, with a mean error in a change of 0.92 eV, against a bar of 0.35 and 1.76 for predicting no change", "least_change_taken_as_resolved": "0.95 eV"}, "conduction offset": {"bar": "missed, with a mean error in a change of 0.70 eV, against a bar of 0.35 and 1.42 for predicting no change", "least_change_taken_as_resolved": "0.95 eV"}}}, "warnings": ["CdZnTe₂ is a small ordered cell, which stands for a crystal whose mixed atoms are usually disordered. Its gap and band edges may differ from a random one's by a few tenths of an eV.", "Nothing tests whether the two crystals would react, or whether this interface could be grown. Other faces, endings or oxygen contents can give very different values."], "caution": "Some of these results are doubtful; see the notes after them.", "substrate": {"formula": "BP", "space_group": "F-43m", "lattice_lengths_A": [4.527, 4.527, 4.527], "face": "(110)", "cells_in_the_ending": 1, "outer_planes_before_relaxing": "BP, BP at 1.6 Å", "hse06_gap_eV": 1.95, "r2scan_rvv10_gap_without_spin_orbit_coupling_eV": 1.38, "spin_orbit_coupling_included": false, "bare_ionisation_energy_eV": 6.09, "bare_electron_affinity_eV": 4.14}, "film": {"formula": "CdZnTe2", "space_group": "P-4m2", "lattice_lengths_A": [4.431, 4.431, 6.381], "face": "(100)", "cells_in_the_ending": 1, "outer_planes_before_relaxing": "ZnTe, CdTe at 2.2 Å", "note": "The lattice lengths are the unstrained crystal's, and the bare levels the strained film's.", "hse06_gap_eV": 1.53, "r2scan_rvv10_gap_without_spin_orbit_coupling_eV": 1.36, "spin_orbit_coupling_included": true, "bare_ionisation_energy_eV": 5.43, "bare_electron_affinity_eV": 3.9}, "fit": "1 cell of CdZnTe₂(100) on 2 of BP(110), with [010] along [001], in 29.0 Å² and 76 atoms; the film is strained by +2.2% and +0.3% in the plane and −0.7% along its normal", "values": {"valence_offset_eV": -0.13, "conduction_offset_eV": -0.55, "work_of_separation_J_per_m2": 0.9, "shortest_distance_across_A": 2.34, "interface_dipole_eV": -0.8, "alignment": "between types I and II, as the two valence edges are nearly level"}, "standard_errors": {}, "definitions": {"valence_offset_eV": "The film's valence edge less the substrate's.", "conduction_offset_eV": "The film's conduction edge less the substrate's.", "work_of_separation_J_per_m2": "The energy to part the interface into two relaxed slabs, with the film still strained.", "shortest_distance_across_A": "The shortest distance between an atom of the substrate and one of the film.", "interface_dipole_eV": "How far joining raises the film's levels against the substrate's, from where a common vacuum level puts them."}, "search": ["the learned potential PET-MAD, with D3's dispersion, relaxed 32 placings of 2 pairs of endings, and has a work of separation of 0.96 J/m² for this one", "BP ends, before relaxing and in one cell of its face, in BP, BP at 1.6 Å", "CdZnTe₂ ends, before relaxing and in one cell of its face, in ZnTe, CdTe at 2.2 Å", "CdZnTe₂'s indices are on its ordered cell's axes, and its (100) is the (110) face of its parent zincblende"], "other_endings": ["in the same DFT with CdZnTe₂ ending in CdTe, ZnTe at 2.2 Å, which ranks 0.16 J/m² behind: valence offset −0.17 eV, conduction offset −0.59 eV, dipole −0.94 eV and work of separation 0.74 J/m² (its joined cell's furthest atom, of B, moved 0.43 Å)"], "bonding": "shortest distance across 2.34 Å (Zn–P, the film's atom first); contacts within 1.17 times their covalent radii and 0.7 Å of both atoms' shortest: Zn–P 3.5 per nm² at 2.34 Å, Te–B 3.5 per nm² at 2.35 Å", "structure": {"cell_A": [[0.0, 4.527, 0.0], [-6.402, 0.0, 0.0], [0.0, 0.0, 56.0]], "symbols": "B P B P B P B P B P B P B P B P B P B P B P B P B P B P B P B P B P B P B P B P B P B P B P B P B P B P B P B P Cd Te Zn Te Cd Te Zn Te Cd Te Zn Te Cd Te Zn Te Cd Te Zn Te", "substrate_atoms": 56, "positions_from_the_learned_potential_A": [[-1.6, 2.03, 7.01], [-3.2, 1.09, 6.54], [-3.2, 0.0, 8.25], [-1.6, 3.43, 8.28], [-1.6, 2.26, 9.89], [-3.2, 1.13, 9.88], [-3.2, 0.0, 11.48], [-1.6, 3.4, 11.48], [-1.6, 2.26, 13.08], [-3.2, 1.13, 13.08], [-3.2, 0.0, 14.68], [-1.6, 3.4, 14.68], [-1.6, 2.26, 16.28], [-3.2, 1.13, 16.28], [-3.2, 0.0, 17.88], [-1.6, 3.4, 17.88], [-1.6, 2.26, 19.48], [-3.2, 1.13, 19.48], [-3.2, 0.0, 21.08], [-1.6, 3.4, 21.08], [-1.6, 2.26, 22.68], [-3.2, 1.13, 22.69], [-3.2, 0.0, 24.3], [-1.61, 3.39, 24.28], [-1.61, 2.24, 25.88], [-3.22, 1.15, 25.92], [-3.23, 4.49, 27.45], [-1.59, 3.41, 27.47], [-4.8, 2.03, 7.01], [-6.4, 1.09, 6.54], [-6.4, 0.0, 8.25], [-4.8, 3.43, 8.28], [-4.8, 2.26, 9.89], [-6.4, 1.13, 9.88], [0.0, 0.0, 11.48], [-4.8, 3.4, 11.48], [-4.8, 2.26, 13.08], [0.0, 1.13, 13.08], [0.0, 0.0, 14.68], [-4.8, 3.4, 14.68], [-4.8, 2.26, 16.28], [0.0, 1.13, 16.28], [0.0, 0.0, 17.88], [-4.8, 3.4, 17.88], [-4.8, 2.26, 19.48], [0.0, 1.13, 19.48], [0.0, 0.0, 21.08], [-4.8, 3.4, 21.08], [-4.8, 2.26, 22.68], [-0.0, 1.14, 22.68], [-6.4, 4.52, 24.27], [-4.8, 3.4, 24.28], [-4.8, 2.27, 25.88], [-6.39, 1.17, 25.86], [-6.37, 4.32, 27.14], [-4.82, 3.35, 27.55], [-5.37, 0.63, 48.77], [-0.39, 2.89, 49.46], [-1.68, 2.89, 47.19], [-3.13, 0.63, 47.14], [-4.92, 0.62, 44.95], [-0.22, 2.88, 44.95], [-1.71, 2.88, 42.75], [-3.15, 0.62, 42.75], [-4.92, 0.62, 40.55], [-0.22, 2.88, 40.55], [-1.71, 2.88, 38.35], [-3.15, 0.62, 38.35], [-4.92, 0.62, 36.15], [-0.22, 2.88, 36.14], [-1.74, 2.89, 33.99], [-3.16, 0.63, 33.92], [-4.97, 0.61, 31.75], [-0.18, 2.88, 31.84], [-1.68, 2.9, 29.75], [-3.1, 0.71, 29.64]], "relaxed_positions_A": [[-1.6, 2.03, 7.01], [-3.2, 1.09, 6.54], [-3.2, 0.0, 8.25], [-1.6, 3.43, 8.28], [-1.6, 2.26, 9.89], [-3.2, 1.13, 9.88], [-3.2, 0.0, 11.48], [-1.6, 3.4, 11.48], [-1.6, 2.26, 13.08], [-3.2, 1.13, 13.08], [-3.2, 0.0, 14.68], [-1.6, 3.4, 14.68], [-1.6, 2.26, 16.28], [-3.2, 1.13, 16.28], [-3.2, 0.0, 17.88], [-1.6, 3.4, 17.88], [-1.6, 2.26, 19.48], [-3.2, 1.13, 19.48], [-3.2, 0.0, 21.08], [-1.6, 3.4, 21.08], [-1.6, 2.27, 22.69], [-3.2, 1.13, 22.69], [-3.2, 0.0, 24.3], [-1.61, 3.39, 24.29], [-1.6, 2.24, 25.88], [-3.22, 1.14, 25.93], [-3.23, 4.46, 27.45], [-1.58, 3.39, 27.48], [-4.8, 2.03, 7.01], [-6.4, 1.09, 6.54], [-6.4, 0.0, 8.25], [-4.8, 3.43, 8.28], [-4.8, 2.26, 9.89], [-6.4, 1.13, 9.88], [0.0, 0.0, 11.48], [-4.8, 3.4, 11.48], [-4.8, 2.26, 13.08], [0.0, 1.13, 13.08], [0.0, 0.0, 14.68], [-4.8, 3.4, 14.68], [-4.8, 2.26, 16.28], [0.0, 1.13, 16.28], [0.0, 0.0, 17.88], [-4.8, 3.4, 17.88], [-4.8, 2.26, 19.48], [0.0, 1.13, 19.48], [0.0, 0.0, 21.08], [-4.8, 3.4, 21.08], [-4.8, 2.27, 22.69], [-0.0, 1.14, 22.68], [-6.4, 4.51, 24.27], [-4.8, 3.4, 24.29], [-4.8, 2.27, 25.89], [-6.39, 1.17, 25.87], [-6.35, 4.3, 27.14], [-4.81, 3.31, 27.6], [-5.37, 0.62, 48.78], [-0.38, 2.89, 49.48], [-1.67, 2.88, 47.21], [-3.13, 0.62, 47.16], [-4.91, 0.61, 44.97], [-0.21, 2.88, 44.96], [-1.7, 2.88, 42.77], [-3.14, 0.61, 42.76], [-4.91, 0.61, 40.57], [-0.21, 2.88, 40.56], [-1.7, 2.88, 38.36], [-3.14, 0.61, 38.36], [-4.91, 0.61, 36.16], [-0.21, 2.88, 36.16], [-1.74, 2.88, 34.0], [-3.16, 0.61, 33.94], [-4.97, 0.59, 31.74], [-0.17, 2.86, 31.86], [-1.67, 2.84, 29.76], [-3.08, 0.66, 29.68]], "largest_force_eV_per_A": 0.013}, "notes_on_the_results": {"known_limit": "Under CdZnTe₂(100), the ordered cell's planes have unlike shares of its two mixed elements, where a random alloy's are alike. So the bare levels and the values there belong to that ordering and ending, and needn't be the alloy's. Our DFT code often warns that a k-mesh, which is shifted off Γ, lacks the crystal's symmetry. For 107 bulk crystals with that warning, the HSE06 gaps were within 0.1 eV of VASP's. Its effect on the slabs is untested."}, "run_times": ["structure search with the learned potential PET-MAD and D3 (76 atoms): 142 s on 16 vCPUs (Intel Xeon).", "r²SCAN+rVV10 potentials and edges of a bulk crystal in our DFT code, 2 runs (2 to 4 atoms): 5 to 6 s each on 16 vCPUs (AMD EPYC, Intel Xeon).", "HSE06 band edges of a bulk crystal in our DFT code, 2 runs (2 to 4 atoms): 7 to 8 s each on 16 vCPUs (AMD EPYC, Intel Xeon).", "r²SCAN+rVV10 relaxation of a slab in our DFT code, 5 runs (20 to 76 atoms): 18 to 212 s each on 16 vCPUs (AMD EPYC).", "r²SCAN+rVV10 single point of a slab in our DFT code, 5 runs (20 to 76 atoms): 18 to 77 s each on 16 vCPUs (AMD EPYC, Intel Xeon)."]}